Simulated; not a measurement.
{"formula": "FrP5", "space_group": "Pmc2_1", "property": "electric field gradients and quadrupole couplings", "method": {"name": "r²SCAN+rVV10", "program": "dft", "known_error": "In our tests on 74 crystals, 83 quadrupole couplings of various elements lay typically 10% from the measured ones, and within 25% four times in five, though small ones can be far off."}, "notes": ["The gradients are for atoms at rest. Vzz is the tensor's principal value of largest size. A site's number counts its element's sites in the structure's order.", "We haven't compared a gradient at Fr1 and Fr2 with measurement, so the known error doesn't cover it.", "The values leave out spin–orbit coupling.", "The remaining notes are on the crystal's structure and ground state.", "Rough estimates, from structures that learned potentials relaxed, put some other structures of this formula higher, and DFT didn't calculate them.", "Nearly all the compounds of Fr from which the hull is built are copies of like elements' compounds, so a missing competing phase is likelier than usual.", "The gap in r²SCAN+rVV10 is typically 20 to 30% too narrow, by our tests."], "caution": "Some of these results are doubtful; see the notes after them.", "structure": {"cell": {"a": 6.574, "b": 7.991, "c": 12.542}, "sites": [["Fr", "2a", 0, 0.0044, 0], ["Fr", "2b", 0.5, 0.1619, 0.3309], ["P", "2a", 0, 0.3641, 0.2739], ["P", "2a", 0, 0.3776, 0.8228], ["P", "2a", 0, 0.4108, 0.1057], ["P", "2b", 0.5, 0.2363, 0.9692], ["P", "2b", 0.5, 0.3841, 0.8221], ["P", "2b", 0.5, 0.412, 0.0984], ["P", "4c", 0.2459, 0.4053, 0.5742], ["P", "4c", 0.2492, 0.26, 0.7298]], "relaxed_in": "r²SCAN+rVV10", "starting_structure": "a guess, made by putting other elements into another crystal's structure, with its cell estimated from like compounds, by learned potentials and a fit to DFT's volumes"}, "values": {"sites": {"Fr1": {"Vzz_1e21_V_per_m2": -17.7, "asymmetry": 0.63, "Vzz_axis": "along b"}, "Fr2": {"Vzz_1e21_V_per_m2": -13.2, "asymmetry": 0.0, "Vzz_axis": "at 41° to its shortest bond (to P)"}, "P1": {"Vzz_1e21_V_per_m2": 10.5, "asymmetry": 0.89}, "P2": {"Vzz_1e21_V_per_m2": -10.7, "asymmetry": 0.07}, "P3": {"Vzz_1e21_V_per_m2": -10.9, "asymmetry": 0.03}, "P4": {"Vzz_1e21_V_per_m2": -10.8, "asymmetry": 0.83}, "P5": {"Vzz_1e21_V_per_m2": -8.67, "asymmetry": 0.22}, "P6": {"Vzz_1e21_V_per_m2": -9.5, "asymmetry": 0.15}, "P7": {"Vzz_1e21_V_per_m2": -8.61, "asymmetry": 0.39}, "P8": {"Vzz_1e21_V_per_m2": -8.7, "asymmetry": 0.34}}}, "ground_state": {"method": "r²SCAN+rVV10", "program": "dft", "energy_above_hull_meV_per_atom": 1, "magnetic_order": "none"}, "notes_on_the_results": {"notes": ["Where the asymmetry is near 1, Vzz's sign and axis say little."]}, "run_times": {"this_property": ["r²SCAN+rVV10 single point with electric field gradients (24 atoms, 72 k-points): 14 s on 16 vCPUs (AMD EPYC)."]}}